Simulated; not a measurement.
{"material": "amorphous Si₅₉Sc₂₄Al₁₇ oxide", "family": "silicate, aluminate and oxynitride glasses", "design": {"Al": 17, "Mg": 0, "Sr": 0, "La": 0, "Y": 0, "Sc": 24, "Ta": 0, "Ti": 0, "nitrogen": 0}, "nominal_atomic_percent": {"Si": 21.11, "Sc": 8.59, "Al": 6.08, "O": 64.22}, "method": "One small cell of this glass, which a learned potential quenched from the melt. r²SCAN in the DFT code relaxed the atoms without spin, in a cell whose volume the potential had set, and HSE06 was run on the result. A gap lies between a cell's highest filled and lowest empty levels at Γ, so tail and defect states count. The formation energy is from the elements' crystals and O₂ and N₂ molecules, with no correction. The quench is many orders of magnitude faster than any real melt's, and the glass has no hydrogen or pores, so a deposited film may be denser or lighter. This composition may crystallise or unmix when it is really melted.", "check_against_measurements": "None of these values has been checked against measurements.", "atoms_in_the_cell": {"Al": 5, "O": 52, "Sc": 7, "Si": 17}, "shows_crystalline_order": false, "formation_energy_ev_per_atom": -3.103, "r2scan_gap_ev": 4.576, "hse06_gap_ev": 5.827, "relaxation": {"converged": true, "steps": 7, "energy_change_ev": -0.108, "largest_force_left_ev_per_angstrom": 0.025}, "structure_from_the_learned_potential": {"cubic_cell_side_angstrom": 10.401, "positions_angstrom": {"Al": [[0.148, 7.924, 8.868], [1.703, 2.552, 7.233], [9.355, 3.443, 6.065], [2.144, 7.756, 1.169], [10.091, 6.851, 5.762]], "O": [[4.27, 0.229, 3.501], [2.871, 6.533, 7.81], [9.697, 9.895, 2.778], [5.459, 7.593, 6.29], [2.458, 0.903, 7.089], [0.802, 2.25, 8.679], [5.078, 0.711, 7.364], [3.747, 9.237, 8.246], [5.272, 7.12, 3.688], [2.575, 6.0, 1.142], [3.605, 5.882, 5.408], [7.777, 5.764, 9.349], [9.095, 10.283, 8.151], [9.383, 5.367, 2.178], [0.28, 8.247, 4.848], [10.244, 6.175, 9.548], [1.422, 4.198, 3.544], [7.291, 7.429, 1.817], [8.444, 1.751, 2.036], [6.989, 5.213, 3.172], [1.669, 8.14, 9.926], [1.361, 8.532, 7.664], [9.259, 8.552, 10.004], [0.295, 1.049, 0.805], [3.35, 8.605, 2.047], [3.435, 8.49, 4.838], [8.881, 6.381, 4.639], [8.864, 3.835, 4.457], [7.847, 0.524, 10.325], [0.632, 2.82, 5.79], [6.617, 2.866, 0.207], [1.432, 3.371, 0.561], [1.717, 9.832, 3.671], [2.704, 2.055, 4.483], [1.033, 5.823, 6.052], [3.965, 7.294, 9.839], [2.645, 3.993, 7.115], [9.418, 7.158, 7.459], [5.234, 5.932, 1.361], [3.992, 2.527, 2.225], [7.334, 10.271, 6.186], [8.438, 2.041, 6.568], [5.344, 2.315, 4.628], [3.544, 1.284, 9.517], [4.239, 4.53, 9.951], [0.315, 1.844, 3.352], [0.697, 7.73, 2.195], [6.151, 3.504, 7.528], [6.886, 8.933, 8.922], [9.2, 2.916, 10.246], [9.251, 4.53, 7.41], [10.163, 0.17, 5.86]], "Sc": [[0.954, 4.9, 1.85], [5.941, 9.191, 7.259], [6.254, 4.258, 9.225], [1.451, 9.679, 6.009], [6.282, 2.014, 6.312], [3.499, 2.776, 0.389], [8.685, 6.757, 0.675]], "Si": [[0.347, 2.373, 10.196], [4.489, 7.198, 5.092], [8.797, 0.432, 6.634], [3.671, 0.498, 8.135], [3.298, 9.376, 3.432], [7.948, 2.037, 0.498], [0.397, 8.85, 3.342], [4.026, 5.955, 0.319], [2.508, 5.51, 6.589], [4.139, 1.863, 3.688], [9.113, 5.772, 8.384], [1.278, 2.771, 4.243], [2.828, 7.904, 8.684], [8.21, 9.684, 9.387], [8.549, 5.176, 3.641], [6.201, 6.483, 2.537], [9.887, 1.03, 2.255]]}}, "structure_relaxed_by_dft": {"cubic_cell_side_angstrom": 10.401, "positions_angstrom": {"Al": [[0.138, 7.917, 8.87], [1.723, 2.55, 7.21], [9.349, 3.439, 6.047], [2.166, 7.777, 1.19], [10.071, 6.835, 5.762]], "O": [[4.252, 0.263, 3.551], [2.881, 6.538, 7.831], [9.711, 9.9, 2.779], [5.476, 7.558, 6.315], [2.471, 0.893, 7.055], [0.812, 2.247, 8.657], [5.084, 0.685, 7.321], [3.736, 9.236, 8.241], [5.284, 7.097, 3.703], [2.559, 6.011, 1.153], [3.603, 5.878, 5.423], [7.783, 5.738, 9.347], [9.107, 10.331, 8.194], [9.368, 5.365, 2.138], [0.265, 8.248, 4.859], [10.242, 6.171, 9.539], [1.365, 4.242, 3.521], [7.274, 7.374, 1.813], [8.467, 1.775, 2.033], [6.982, 5.166, 3.178], [1.67, 8.148, 9.934], [1.341, 8.516, 7.66], [9.257, 8.562, 10.01], [0.283, 1.03, 0.775], [3.366, 8.633, 2.065], [3.474, 8.49, 4.849], [8.879, 6.365, 4.618], [8.882, 3.811, 4.427], [7.799, 0.518, 10.348], [0.637, 2.844, 5.773], [6.62, 2.899, 0.229], [1.41, 3.355, 0.551], [1.729, 9.828, 3.704], [2.723, 2.158, 4.484], [1.034, 5.833, 6.069], [3.967, 7.303, 9.876], [2.657, 3.999, 7.133], [9.4, 7.157, 7.463], [5.22, 5.901, 1.371], [3.981, 2.517, 2.203], [7.358, 10.247, 6.22], [8.431, 2.042, 6.565], [5.36, 2.366, 4.619], [3.552, 1.313, 9.467], [4.206, 4.524, 9.948], [0.366, 1.847, 3.302], [0.714, 7.748, 2.21], [6.155, 3.452, 7.584], [6.917, 8.912, 8.892], [9.187, 2.875, 10.194], [9.241, 4.545, 7.38], [10.172, 0.184, 5.903]], "Sc": [[0.929, 4.901, 1.812], [5.964, 9.181, 7.244], [6.245, 4.262, 9.239], [1.435, 9.667, 6.031], [6.277, 2.014, 6.305], [3.494, 2.764, 0.378], [8.656, 6.779, 0.651]], "Si": [[0.334, 2.353, 10.166], [4.507, 7.182, 5.117], [8.796, 0.445, 6.672], [3.684, 0.494, 8.105], [3.312, 9.387, 3.464], [7.935, 2.041, 0.502], [0.408, 8.861, 3.362], [4.005, 5.938, 0.333], [2.514, 5.518, 6.604], [4.151, 1.903, 3.693], [9.117, 5.766, 8.375], [1.272, 2.804, 4.222], [2.832, 7.907, 8.7], [8.206, 9.695, 9.395], [8.547, 5.157, 3.619], [6.189, 6.433, 2.555], [9.895, 1.027, 2.238]]}}, "run_times": ["a learned potential's quench at 7 K/ps in LAMMPS, 4 melts to a run, 4 runs (397 to 402 atoms): 3,266 to 3,349 s each on 4 vCPUs (Intel Xeon).", "a learned potential's quench of 6 small cells in LAMMPS (81 atoms): 194 s on 4 vCPUs (Intel Xeon).", "r²SCAN relaxation, 6 runs (81 atoms): 32 to 73 s each on 16 vCPUs (AMD EPYC, Intel Xeon).", "r²SCAN single point, 6 runs (81 atoms): 5 to 10 s each on 16 vCPUs (AMD EPYC).", "HSE06 single point, 6 runs (81 atoms): 13 to 34 s each on 16 vCPUs (AMD EPYC, Intel Xeon)."]}